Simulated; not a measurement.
{"material": "amorphous Si₃₆Sc₂₇Y₂₀Al₁₇ oxide", "family": "silicate, aluminate and oxynitride glasses", "design": {"Al": 17, "Mg": 0, "Sr": 0, "La": 0, "Y": 20, "Sc": 27, "Ta": 0, "Ti": 0, "nitrogen": 0}, "nominal_atomic_percent": {"Si": 13.43, "Sc": 10.07, "Y": 7.46, "Al": 6.34, "O": 62.69}, "method": "One small cell of this glass, which a learned potential quenched from the melt. r²SCAN in the DFT code relaxed the atoms without spin, in a cell whose volume the potential had set, and HSE06 was run on the result. A gap lies between a cell's highest filled and lowest empty levels at Γ, so tail and defect states count. The formation energy is from the elements' crystals and O₂ and N₂ molecules, with no correction. The quench is many orders of magnitude faster than any real melt's, and the glass has no hydrogen or pores, so a deposited film may be denser or lighter. This composition may crystallise or unmix when it is really melted.", "check_against_measurements": "None of these values has been checked against measurements.", "atoms_in_the_cell": {"Al": 5, "O": 52, "Sc": 9, "Si": 11, "Y": 6}, "shows_crystalline_order": false, "formation_energy_ev_per_atom": -3.355, "r2scan_gap_ev": 4.425, "hse06_gap_ev": 5.527, "relaxation": {"converged": true, "steps": 9, "energy_change_ev": -0.11, "largest_force_left_ev_per_angstrom": 0.03}, "structure_from_the_learned_potential": {"cubic_cell_side_angstrom": 10.236, "positions_angstrom": {"Al": [[2.147, 2.432, 1.386], [9.765, 4.495, 6.415], [1.582, 0.007, 9.488], [9.97, 1.527, 5.6], [9.658, 1.419, 0.098]], "O": [[1.292, 1.505, 0.177], [6.934, 5.853, 4.179], [4.197, 4.553, 7.128], [9.51, 3.825, 8.033], [6.425, 6.112, 7.208], [2.175, 4.08, 0.907], [7.799, 8.147, 9.157], [7.85, 1.291, 9.536], [5.058, 4.189, 1.146], [8.752, 5.791, 9.924], [9.285, 6.197, 6.01], [3.881, 2.002, 5.125], [6.427, 2.076, 1.298], [3.314, 9.445, 5.616], [1.344, 5.17, 6.752], [0.263, 3.209, 5.281], [6.504, 4.006, 8.838], [4.716, 5.922, 9.166], [6.37, 0.752, 4.674], [5.878, 3.41, 4.422], [9.099, 0.591, 4.359], [5.875, 2.147, 6.828], [2.529, 0.31, 7.956], [0.222, 7.554, 3.718], [1.336, 2.23, 2.942], [7.701, 8.91, 3.577], [3.068, 6.743, 5.536], [6.34, 9.656, 0.939], [10.178, 5.443, 1.897], [8.842, 1.289, 6.929], [4.451, 2.076, 9.717], [5.987, 9.981, 8.312], [8.737, 0.597, 1.48], [2.068, 6.078, 9.431], [10.074, 0.012, 9.168], [3.762, 1.921, 1.959], [8.01, 3.901, 5.812], [3.891, 9.177, 2.76], [4.275, 7.52, 1.048], [1.417, 5.279, 3.919], [4.183, 7.925, 7.494], [1.499, 9.503, 2.331], [9.455, 3.116, 0.745], [5.464, 7.95, 5.011], [9.325, 8.038, 1.145], [2.151, 6.995, 1.953], [7.86, 9.123, 6.147], [2.663, 9.161, 0.082], [6.906, 6.797, 1.018], [1.179, 8.462, 6.845], [1.286, 0.663, 5.622], [8.123, 3.813, 3.086]], "Sc": [[7.765, 2.844, 7.676], [10.137, 3.647, 2.904], [2.992, 6.207, 7.761], [9.694, 9.26, 2.613], [7.361, 7.046, 5.76], [3.497, 5.627, 0.622], [8.199, 9.893, 8.116], [0.852, 6.916, 5.583], [4.642, 1.056, 8.082]], "Si": [[7.239, 0.731, 0.784], [8.292, 7.261, 0.209], [7.717, 10.023, 4.775], [2.003, 9.807, 6.587], [0.89, 6.378, 2.792], [5.517, 2.054, 5.241], [4.113, 7.98, 5.86], [4.878, 2.576, 0.953], [7.263, 4.289, 4.391], [5.532, 5.044, 8.021], [2.831, 8.552, 1.618]], "Y": [[2.629, 4.07, 5.361], [0.384, 4.714, 9.806], [7.395, 4.42, 0.876], [5.851, 8.06, 2.665], [2.777, 0.583, 3.691], [5.508, 8.139, 9.44]]}}, "structure_relaxed_by_dft": {"cubic_cell_side_angstrom": 10.236, "positions_angstrom": {"Al": [[2.134, 2.428, 1.371], [9.805, 4.49, 6.414], [1.566, 0.001, 9.483], [9.944, 1.508, 5.6], [9.643, 1.405, 0.074]], "O": [[1.276, 1.515, 0.153], [6.921, 5.842, 4.241], [4.254, 4.616, 7.092], [9.565, 3.8, 8.017], [6.436, 6.2, 7.271], [2.168, 4.076, 0.91], [7.792, 8.175, 9.182], [7.821, 1.263, 9.517], [5.059, 4.183, 1.156], [8.743, 5.802, 9.92], [9.314, 6.183, 6.003], [3.897, 2.031, 5.136], [6.434, 2.067, 1.318], [3.294, 9.42, 5.592], [1.391, 5.152, 6.699], [0.19, 3.199, 5.231], [6.527, 4.053, 8.831], [4.677, 5.933, 9.163], [6.356, 0.734, 4.69], [5.897, 3.401, 4.437], [9.08, 0.58, 4.361], [5.896, 2.147, 6.841], [2.541, 0.288, 7.95], [0.229, 7.538, 3.702], [1.322, 2.209, 2.916], [7.702, 8.904, 3.556], [3.093, 6.72, 5.508], [6.313, 9.657, 0.932], [10.156, 5.396, 1.916], [8.826, 1.284, 6.932], [4.47, 2.089, 9.711], [5.958, 9.975, 8.297], [8.735, 0.566, 1.449], [2.044, 6.063, 9.439], [10.058, 10.228, 9.155], [3.753, 1.911, 1.938], [8.0, 3.924, 5.873], [3.868, 9.173, 2.771], [4.253, 7.522, 1.054], [1.415, 5.263, 3.893], [4.163, 7.916, 7.478], [1.485, 9.506, 2.323], [9.369, 3.106, 0.656], [5.468, 7.957, 5.0], [9.354, 8.021, 1.136], [2.117, 6.989, 1.914], [7.857, 9.109, 6.136], [2.657, 9.168, 0.084], [6.911, 6.813, 1.035], [1.201, 8.419, 6.865], [1.25, 0.619, 5.632], [8.168, 3.829, 3.151]], "Sc": [[7.797, 2.861, 7.707], [10.201, 3.671, 3.069], [2.971, 6.248, 7.785], [9.689, 9.251, 2.59], [7.371, 7.043, 5.784], [3.466, 5.628, 0.605], [8.18, 9.895, 8.099], [0.85, 6.918, 5.56], [4.641, 1.079, 8.07]], "Si": [[7.234, 0.722, 0.775], [8.287, 7.263, 0.213], [7.706, 10.004, 4.762], [2.003, 9.78, 6.589], [0.874, 6.369, 2.764], [5.533, 2.049, 5.262], [4.12, 7.97, 5.846], [4.891, 2.572, 0.957], [7.28, 4.285, 4.438], [5.552, 5.092, 8.043], [2.822, 8.548, 1.612]], "Y": [[2.84, 4.252, 5.342], [0.356, 4.692, 9.836], [7.424, 4.413, 0.922], [5.838, 8.093, 2.651], [2.764, 0.59, 3.691], [5.506, 8.14, 9.434]]}}, "run_times": ["a learned potential's quench at 7 K/ps in LAMMPS, 4 melts to a run, 4 runs (402 atoms): 3,933 to 4,648 s each on 4 vCPUs (AMD EPYC).", "a learned potential's quench of 6 small cells in LAMMPS (83 atoms): 289 s on 4 vCPUs (AMD EPYC).", "r²SCAN relaxation, 6 runs (78 to 83 atoms): 50 to 80 s each on 16 vCPUs (AMD EPYC, Intel Xeon).", "r²SCAN single point, 6 runs (78 to 83 atoms): 6 to 13 s each on 16 vCPUs (AMD EPYC).", "HSE06 single point, 6 runs (78 to 83 atoms): 21 to 26 s each on 16 vCPUs (AMD EPYC)."]}